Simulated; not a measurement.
{"material": "P2₁3 RuSi(110) on F-43m AlP(110)", "family": "junctions of semiconductors and insulators", "design": {"substrate": "AlP", "film": "RuSi", "fit": 1}, "method": "One abrupt interface between two stoichiometric slabs in vacuum, at 0 K, with the film strained to the substrate. Indices are on the axes of each space group's standard setting. Each crystal was relaxed beforehand in r²SCAN+rVV10 in VASP. The learned potential PET-MAD ranked its faces and endings, and with D3 chose the arrangement, and but for magnetic metals and some other magnets set the film's thinning and inner displacements and each slab's far face, which DFT holds as they are. r²SCAN+rVV10 in our DFT code (PAW, 480 eV, dipole correction) relaxed up to 6 Å on each side of the interface, and the same atoms of each slab alone, for up to three pairs of endings. The values are those of the pair with the highest work of separation less the cost of its two cuts, which is the potential's less what the bare slabs gain in DFT. Band edges are those of the unstrained bulk crystals in HSE06, plus any spin–orbit shift from r²SCAN in VASP, lined up by the atoms' potentials in each slab's middle, and followed to the interface along any field there.", "check_against_measurements": {"summary": "The valence offsets were compared with published measurements on 103 pairs, whatever face was measured, and the conduction offsets on 40, many of them derived from measured gaps. They were 0.91 and 0.93 eV off (root mean square). Half of the valence offsets were within 0.38 eV, but 19 missed by over 1 eV, and the worst by 3.9 eV. Sorted afterwards, those with a face that is said to be made neutral by a partly filled plane, or with a warning of a field, did no better than predicting no change, and those with a gap of over 6 eV were about 1.2 eV off. The work and the dipole are unchecked. About a fifth of the library was added after this comparison: most of its magnets, ordered alloys and semimetals, every crystal of over 24 atoms, and those with Pr, Nd or a noble gas.", "properties": {"valence offset": {"bar": "missed, with a mean error in a change of 0.92 eV, against a bar of 0.35 and 1.76 for predicting no change", "least_change_taken_as_resolved": "0.95 eV"}, "conduction offset": {"bar": "missed, with a mean error in a change of 0.70 eV, against a bar of 0.35 and 1.42 for predicting no change", "least_change_taken_as_resolved": "0.95 eV"}}}, "known_limit": "Our DFT code often warns that a k-mesh, which is shifted off Γ, lacks the crystal's symmetry. For 107 bulk crystals with that warning, the HSE06 gaps were within 0.1 eV of VASP's. Its effect on the slabs is untested.", "warnings": ["Nothing tests how far the two crystals would react in time, or whether this interface could be grown. Other faces, endings or oxygen contents can give very different values."], "caution": "Some of these results are doubtful; see the notes after them.", "substrate": {"formula": "AlP", "space_group": "F-43m", "lattice_lengths_A": [5.464, 5.464, 5.464], "face": "(110)", "cells_in_the_ending": 1, "outer_planes_before_relaxing": "AlP, AlP at 1.9 Å", "on_the_relaxed_bare_face": "each element's outermost atom lies at a depth of 0.0 Å for P and 0.6 Å for Al", "hse06_gap_eV": 2.27, "r2scan_rvv10_gap_without_spin_orbit_coupling_eV": 1.86, "spin_orbit_coupling_included": false, "bare_ionisation_energy_eV": 6.28, "bare_electron_affinity_eV": 4.02}, "film": {"formula": "RuSi", "space_group": "P2_13", "lattice_lengths_A": [4.701, 4.701, 4.701], "face": "(110)", "cells_in_the_ending": 1, "outer_planes_before_relaxing": "Si, RuSi at 0.6 Å, Ru₂ at 1.4 Å, RuSi at 2.2 Å", "on_the_relaxed_bare_face": "each element's outermost atom lies at a depth of 0.0 Å for Si and 0.5 Å for Ru", "note": "The lattice lengths are the unstrained crystal's, and the bare levels the strained film's.", "hse06_gap_eV": 0.7, "r2scan_rvv10_gap_without_spin_orbit_coupling_eV": 0.3, "spin_orbit_coupling_included": true, "bare_ionisation_energy_eV": 5.5, "bare_electron_affinity_eV": 4.8}, "fit": "2 cells of RuSi(110) on 3 of AlP(110), with [1-10] along [1-1-2], in 63.3 Å² and 172 atoms; the film is strained by +0.7% and +0.7% in the plane and −0.4% along its normal", "values": {"valence_offset_eV": 1.44, "conduction_offset_eV": -0.13, "work_of_separation_J_per_m2": 2.01, "shortest_distance_across_A": 2.22, "interface_dipole_eV": 0.65, "alignment": "between types I and II, as the two conduction edges are nearly level"}, "standard_errors": {}, "definitions": {"valence_offset_eV": "The film's valence edge less the substrate's.", "conduction_offset_eV": "The film's conduction edge less the substrate's.", "work_of_separation_J_per_m2": "The energy to part the interface into two relaxed slabs, with the film still strained.", "shortest_distance_across_A": "The shortest distance between an atom of the substrate and one of the film.", "interface_dipole_eV": "How far joining raises the film's levels against the substrate's, from where a common vacuum level puts them."}, "search": ["the learned potential PET-MAD, with D3's dispersion, relaxed 32 placings, and has a work of separation of 2.30 J/m² for this one", "AlP ends, before relaxing and in one cell of its face, in AlP, AlP at 1.9 Å", "RuSi ends, before relaxing and in one cell of its face, in Si, RuSi at 0.6 Å, Ru₂ at 1.4 Å, RuSi at 2.2 Å", "RuSi is chiral, and the search may have laid it in either hand"], "other_endings": [], "bonding": "shortest distance across 2.22 Å (Si–P, the film's atom first); contacts within 1.17 times their covalent radii and 0.7 Å of both atoms' shortest: Si–P 3.2 per nm² at 2.22–2.47 Å, Ru–P 7.9 per nm² at 2.39–2.47 Å, Ru–Al 11.1 per nm² at 2.49–3.03 Å, Si–Al 4.7 per nm² at 2.51–2.69 Å", "structure": {"cell_A": [[3.863, 5.464, 0.0], [-7.727, 5.464, 0.0], [0.0, 0.0, 56.0]], "symbols": "Al P Al P Al P Al P Al P Al P Al P Al P Al P Al P Al P Al P Al P Al P Al P Al P Al P Al P Al P Al P Al P Al P Al P Al P Al P Al P Al P Al P Al P Al P Si Ru Si Ru Ru Ru Si Si Si Ru Si Ru Ru Ru Si Si Si Ru Si Ru Ru Ru Si Si Si Ru Si Ru Ru Ru Si Si Si Ru Si Ru Ru Ru Si Si Si Ru Si Ru Ru Ru Si Si Si Ru Si Ru Ru Ru Si Si Si Ru Si Ru Ru Ru Si Si Si Ru Si Ru Ru Ru Si Si Si Ru Si Ru Ru Ru Si Si Si Ru Si Ru Ru Ru Si Si Si Ru Si Ru Ru Ru Si Si Si Ru Si Ru Ru Ru Si Si Si Ru Si Ru Ru Ru Si Si", "substrate_atoms": 60, "positions_from_the_learned_potential_A": [[-1.94, 7.79, 8.07], [-3.87, 6.69, 7.46], [-3.86, 5.47, 9.49], [-1.93, 9.56, 9.58], [-1.93, 8.18, 11.52], [-3.86, 6.81, 11.48], [-3.86, 5.46, 13.43], [-5.8, 4.1, 13.43], [-1.93, 8.2, 15.36], [-3.86, 6.83, 15.36], [-3.86, 5.46, 17.29], [-5.8, 4.1, 17.29], [-1.93, 8.2, 19.22], [-3.86, 6.83, 19.22], [-3.88, 5.44, 21.09], [-1.95, 9.55, 21.16], [-1.97, 8.15, 23.06], [-3.92, 6.82, 22.97], [-4.06, 5.38, 24.8], [-2.01, 9.34, 25.08], [-5.8, 7.79, 8.07], [-0.0, 1.22, 7.46], [-0.0, 0.0, 9.49], [1.93, 4.1, 9.58], [-5.79, 8.18, 11.52], [0.0, 1.34, 11.48], [0.0, 0.0, 13.43], [1.93, 4.1, 13.43], [1.93, 2.73, 15.36], [0.0, 1.37, 15.36], [0.0, 0.0, 17.29], [1.93, 4.1, 17.29], [1.93, 2.73, 19.22], [-0.0, 1.37, 19.22], [-7.72, 5.46, 21.14], [1.92, 4.12, 21.13], [1.9, 2.74, 23.03], [-0.0, 1.32, 23.12], [-3.9, 10.85, 25.03], [1.61, 4.19, 24.94], [-1.94, 2.33, 8.07], [-0.0, 6.69, 7.46], [-0.0, 5.47, 9.49], [-1.93, 4.1, 9.58], [-1.93, 2.72, 11.52], [0.0, 6.81, 11.48], [-0.0, 5.46, 13.43], [-1.93, 4.1, 13.43], [-1.93, 2.73, 15.36], [0.0, 6.83, 15.36], [-0.0, 5.46, 17.29], [-1.93, 4.1, 17.29], [-1.93, 2.73, 19.22], [0.0, 6.83, 19.22], [0.01, 5.49, 21.19], [-1.92, 4.13, 21.14], [-1.92, 2.71, 23.01], [0.01, 6.86, 23.15], [0.46, 6.67, 25.52], [-2.1, 3.82, 25.08], [-0.46, 3.57, 48.54], [-2.02, 5.41, 48.01], [0.26, 6.26, 47.85], [2.49, 5.35, 47.28], [-2.25, 2.67, 47.15], [0.09, 4.2, 46.34], [0.04, 1.71, 46.63], [-1.56, 6.21, 45.82], [1.4, 6.3, 45.37], [-3.86, 2.76, 44.78], [-1.6, 3.5, 44.78], [0.56, 2.74, 43.97], [-0.4, 5.48, 43.9], [-1.87, 1.44, 43.13], [1.99, 4.51, 43.13], [-3.46, 3.56, 42.55], [-0.57, 3.55, 42.05], [-1.91, 5.49, 41.47], [0.34, 6.29, 41.47], [2.49, 5.49, 40.68], [-2.35, 2.76, 40.62], [0.06, 4.17, 39.82], [0.05, 1.78, 39.82], [-1.53, 6.29, 39.24], [1.36, 6.28, 38.74], [-3.84, 2.75, 38.16], [-1.59, 3.55, 38.16], [0.56, 2.76, 37.37], [-0.41, 5.49, 37.3], [-1.87, 1.44, 36.51], [1.99, 4.51, 36.51], [-3.46, 3.56, 35.93], [-0.57, 3.55, 35.43], [-1.91, 5.49, 34.85], [0.34, 6.29, 34.85], [2.49, 5.49, 34.06], [-2.35, 2.76, 33.99], [0.06, 4.17, 33.2], [0.05, 1.78, 33.2], [-1.53, 6.29, 32.62], [1.36, 6.28, 32.12], [-3.84, 2.75, 31.54], [-1.59, 3.55, 31.54], [0.53, 2.74, 30.8], [-0.38, 5.49, 30.71], [-1.85, 1.42, 29.74], [1.95, 4.51, 29.91], [-3.3, 3.5, 29.43], [-0.59, 3.59, 28.9], [-1.95, 5.45, 28.39], [0.26, 6.31, 28.18], [2.23, 5.39, 27.03], [-2.49, 2.81, 27.22], [-0.2, 4.2, 26.47], [-0.32, 1.84, 27.03], [-1.86, 5.96, 26.12], [-4.32, 6.3, 48.54], [1.85, 2.68, 48.01], [-3.6, 8.99, 47.85], [-1.37, 8.08, 47.28], [-6.11, 5.4, 47.15], [-3.78, 6.94, 46.34], [-3.82, 4.45, 46.63], [2.3, 3.48, 45.82], [-2.46, 9.03, 45.37], [0.01, 0.03, 44.78], [-5.46, 6.23, 44.78], [-3.31, 5.48, 43.97], [-4.27, 8.21, 43.9], [-5.74, 4.17, 43.13], [-1.88, 7.24, 43.13], [0.4, 0.83, 42.55], [-4.44, 6.28, 42.05], [-5.77, 8.22, 41.47], [-3.53, 9.02, 41.47], [-1.38, 8.22, 40.68], [-6.21, 5.49, 40.62], [-3.81, 6.9, 39.82], [-3.81, 4.51, 39.82], [2.33, 3.56, 39.24], [-2.5, 9.01, 38.74], [-7.7, 5.49, 38.16], [-5.46, 6.29, 38.16], [-3.31, 5.49, 37.37], [-4.28, 8.22, 37.3], [-5.74, 4.17, 36.51], [-1.88, 7.24, 36.51], [0.4, 0.83, 35.93], [-4.44, 6.28, 35.43], [-5.77, 8.22, 34.85], [-3.53, 9.02, 34.85], [-1.38, 8.22, 34.06], [-6.21, 5.49, 33.99], [-3.81, 6.9, 33.2], [-3.81, 4.51, 33.2], [2.33, 3.56, 32.62], [-2.5, 9.01, 32.12], [-7.7, 5.49, 31.54], [-5.46, 6.29, 31.54], [-3.3, 5.49, 30.83], [-4.26, 8.24, 30.67], [-5.69, 4.2, 29.69], [-1.88, 7.27, 29.95], [0.44, 0.76, 29.33], [-4.58, 6.41, 29.06], [1.76, 2.77, 28.28], [-3.66, 9.02, 28.06], [-1.56, 8.13, 27.11], [-6.42, 5.56, 27.18], [-3.93, 6.79, 26.85], [-4.13, 4.57, 27.41], [-5.84, 7.72, 25.99]], "relaxed_positions_A": [[-1.94, 7.79, 8.07], [-3.87, 6.69, 7.46], [-3.86, 5.47, 9.49], [-1.93, 9.56, 9.58], [-1.93, 8.18, 11.52], [-3.86, 6.81, 11.48], [-3.86, 5.46, 13.43], [-5.8, 4.1, 13.43], [-1.93, 8.2, 15.36], [-3.86, 6.83, 15.36], [-3.86, 5.46, 17.29], [-5.8, 4.1, 17.29], [-1.93, 8.2, 19.22], [-3.86, 6.83, 19.22], [-3.88, 5.43, 21.1], [-1.94, 9.54, 21.16], [-1.93, 8.13, 23.08], [-3.9, 6.85, 22.95], [-4.05, 5.45, 24.8], [-1.99, 9.35, 25.07], [-5.8, 7.79, 8.07], [-0.0, 1.22, 7.46], [-0.0, 0.0, 9.49], [1.93, 4.1, 9.58], [-5.79, 8.18, 11.52], [0.0, 1.34, 11.48], [0.0, 0.0, 13.43], [1.93, 4.1, 13.43], [1.93, 2.73, 15.36], [0.0, 1.37, 15.36], [0.0, 0.0, 17.29], [1.93, 4.1, 17.29], [1.93, 2.73, 19.22], [0.0, 1.37, 19.22], [-7.71, 5.46, 21.16], [1.93, 4.12, 21.14], [1.9, 2.76, 23.06], [0.01, 1.32, 23.14], [-3.84, 10.86, 25.1], [1.59, 4.22, 24.99], [-1.94, 2.33, 8.07], [-0.0, 6.69, 7.46], [-0.0, 5.47, 9.49], [-1.93, 4.1, 9.58], [-1.93, 2.72, 11.52], [0.0, 6.81, 11.48], [0.0, 5.46, 13.43], [-1.93, 4.1, 13.43], [-1.93, 2.73, 15.36], [0.0, 6.83, 15.36], [0.0, 5.46, 17.29], [-1.93, 4.1, 17.29], [-1.93, 2.73, 19.22], [0.0, 6.83, 19.22], [0.02, 5.48, 21.2], [-1.91, 4.12, 21.16], [-1.9, 2.72, 23.05], [0.04, 6.84, 23.17], [0.45, 6.7, 25.55], [-2.16, 3.82, 25.13], [-0.54, 3.58, 48.63], [-2.1, 5.42, 48.11], [0.18, 6.27, 47.95], [2.41, 5.36, 47.38], [-2.33, 2.68, 47.25], [0.01, 4.22, 46.44], [-0.04, 1.73, 46.72], [-1.64, 6.22, 45.92], [1.32, 6.31, 45.47], [-3.94, 2.77, 44.88], [-1.68, 3.51, 44.88], [0.48, 2.76, 44.07], [-0.48, 5.49, 44.0], [-1.95, 1.45, 43.23], [1.9, 4.52, 43.23], [-3.54, 3.57, 42.65], [-0.65, 3.56, 42.15], [-1.99, 5.5, 41.57], [0.26, 6.3, 41.57], [2.41, 5.5, 40.78], [-2.43, 2.77, 40.71], [-0.02, 4.18, 39.92], [-0.03, 1.79, 39.92], [-1.61, 6.3, 39.34], [1.28, 6.29, 38.84], [-3.92, 2.77, 38.26], [-1.67, 3.57, 38.26], [0.48, 2.77, 37.47], [-0.49, 5.5, 37.4], [-1.95, 1.45, 36.61], [1.9, 4.52, 36.61], [-3.54, 3.57, 36.03], [-0.65, 3.56, 35.53], [-1.99, 5.5, 34.95], [0.26, 6.3, 34.95], [2.41, 5.5, 34.16], [-2.43, 2.77, 34.09], [-0.02, 4.18, 33.29], [-0.03, 1.79, 33.3], [-1.61, 6.3, 32.72], [1.28, 6.29, 32.22], [-3.92, 2.77, 31.64], [-1.67, 3.57, 31.64], [0.44, 2.76, 30.88], [-0.47, 5.5, 30.82], [-1.96, 1.43, 29.9], [1.88, 4.53, 30.02], [-3.43, 3.53, 29.49], [-0.66, 3.55, 28.93], [-1.98, 5.45, 28.47], [0.23, 6.3, 28.24], [2.21, 5.41, 27.03], [-2.52, 2.82, 27.32], [-0.26, 4.27, 26.52], [-0.32, 1.87, 26.95], [-1.89, 6.04, 26.19], [-4.4, 6.31, 48.63], [1.77, 2.69, 48.11], [-3.68, 9.0, 47.95], [-1.45, 8.09, 47.38], [-6.19, 5.41, 47.25], [-3.86, 6.95, 46.44], [-3.9, 4.46, 46.72], [2.22, 3.49, 45.92], [-2.54, 9.04, 45.47], [-0.07, 0.04, 44.88], [-5.54, 6.24, 44.88], [-3.39, 5.49, 44.07], [-4.35, 8.23, 44.0], [-5.82, 4.18, 43.23], [-1.96, 7.26, 43.23], [0.32, 0.84, 42.65], [-4.52, 6.29, 42.15], [-5.85, 8.23, 41.57], [-3.61, 9.03, 41.57], [-1.46, 8.24, 40.78], [-6.29, 5.5, 40.71], [-3.89, 6.91, 39.92], [-3.89, 4.52, 39.92], [2.25, 3.57, 39.34], [-2.58, 9.02, 38.84], [-7.78, 5.5, 38.26], [-5.54, 6.3, 38.26], [-3.39, 5.5, 37.47], [-4.36, 8.23, 37.4], [-5.82, 4.18, 36.61], [-1.96, 7.26, 36.61], [0.32, 0.84, 36.03], [-4.52, 6.29, 35.53], [-5.85, 8.23, 34.95], [-3.61, 9.03, 34.95], [-1.46, 8.24, 34.16], [-6.29, 5.5, 34.09], [-3.89, 6.91, 33.29], [-3.89, 4.52, 33.3], [2.25, 3.57, 32.72], [-2.58, 9.02, 32.22], [-7.78, 5.5, 31.64], [-5.54, 6.3, 31.64], [-3.39, 5.5, 30.9], [-4.34, 8.24, 30.78], [-5.79, 4.19, 29.86], [-1.96, 7.26, 30.03], [0.31, 0.82, 29.43], [-4.68, 6.37, 29.11], [1.74, 2.79, 28.38], [-3.7, 9.03, 28.14], [-1.6, 8.18, 27.21], [-6.5, 5.61, 27.41], [-3.99, 6.78, 26.91], [-4.15, 4.57, 27.37], [-5.81, 7.75, 26.03]], "largest_force_eV_per_A": 0.058}, "notes_on_the_results": {"warnings": ["Alone, the slab of RuSi has states deep in its gap, as a face that isn't fully reconstructed does. Its bare levels, the dipole and the work may therefore be far from a real surface's, and so may the line-up where the crystals hardly bond.", "The joined cell has next to no gap in r²SCAN, so the offsets depend on how the states there are filled.", "The joined cell has rearranged, moving an atom of Al in AlP by 1.4 Å and an atom of Si in RuSi by 1.3 Å, and another search could end elsewhere."]}, "run_times": ["structure search with the learned potential PET-MAD and D3 (172 atoms): 305 s on 16 vCPUs (AMD EPYC).", "r²SCAN+rVV10 potentials and edges of a bulk crystal in our DFT code, 2 runs (2 to 8 atoms): 6 to 12 s each on 16 vCPUs (AMD EPYC).", "HSE06 band edges of a bulk crystal in our DFT code, 2 runs (2 to 8 atoms): 4 to 9 s each on 16 vCPUs (AMD EPYC).", "r²SCAN+rVV10 relaxation of a slab in our DFT code, 3 runs (60 to 172 atoms): 60 to 1,313 s each on 16 vCPUs (AMD EPYC, Intel Xeon).", "r²SCAN+rVV10 single point of a slab in our DFT code, 3 runs (60 to 172 atoms): 15 to 173 s each on 16 vCPUs (AMD EPYC)."]}